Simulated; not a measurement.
{"formula": "Y3Rh4Si4", "space_group": "Immm", "property": "plasma frequency and Fermi velocity", "method": {"name": "r²SCAN", "program": "The DFT code and BoltzTraP2 26.3.1", "known_error": "In our tests on 28 metals, its plasma frequencies missed the measured ones by 13% in the median and were mostly too high, most of all in the magnets Fe and FeSn, at 1.7 and 2.6 times the measured."}, "notes": ["BoltzTraP2 interpolated the bands from 1235 irreducible k-points. The sums over the Fermi surface are at 300 K, without spin–orbit coupling. The plasma frequency is Drude's, unscreened. All electrons are taken to have one mean free path λ, which isn't calculated. Correlations that make electrons heavier are left out."], "structure": {"cell": {"a": 4.014, "b": 4.07, "c": 24.139}, "sites": [["Y", "2a", 0, 0, 0], ["Y", "4j", 0.5, 0, 0.3557], ["Rh", "4i", 0, 0, 0.2497], ["Rh", "4j", 0.5, 0, 0.0988], ["Si", "4i", 0, 0, 0.4513], ["Si", "4j", 0.5, 0, 0.1972]], "relaxed_in": "r²SCAN", "starting_structure": "a guess, made by putting other elements into another crystal's structure, and relaxing or resizing it with learned potentials"}, "values": {"plasma_frequency_eV": 3.27, "rms_fermi_velocity_1e5_m_per_s": 3.97, "resistivity_times_mean_free_path_1e-16_ohm_m2": 19.2, "lowest_plasma_frequency_eV": 2.3, "highest_plasma_frequency_eV": 3.77, "resistivity_times_mean_free_path_along_best_axis_1e-16_ohm_m2": 13.8, "resistivity_times_mean_free_path_along_worst_axis_1e-16_ohm_m2": 37.5}, "ground_state": {"method": "r²SCAN", "program": "dft", "energy_above_hull_meV_per_atom": 20, "magnetic_order": "none"}, "notes_on_the_results": {"notes": ["The plasma frequency is 3.77 eV along a, 3.53 along b and 2.30 along c, with a root mean square of 3.27. On their own k-mesh, these sums have 0.46 states per eV and atom at the Fermi level.", "The resistivity times λ is 13.8 × 10⁻¹⁶ Ω m² along a, 17.4 along b and 37.5 along c, with a harmonic mean of 19.2."]}, "run_times": {"this_property": ["r²SCAN single point with band energies, 7 runs (11 atoms, 240 k-points): from 9 s (bands at 86 k-points) to 33 s (bands at 1,235 k-points) on 16 vCPUs (AMD EPYC), summing to 2.3 min.", "BoltzTraP2, band interpolation and Boltzmann transport, 4 runs (11 atoms, 10 bands): from 3 s (86 irreducible k-points) to 10 s (1,235 irreducible k-points) on 4 vCPUs (AMD EPYC), summing to 21 s.", "Together these used 38 vCPU-minutes."]}}